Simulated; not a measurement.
{"formula": "Cm2Tc2O7", "space_group": "Fd-3m", "property": "effective masses", "method": {"name": "r²SCAN without spin–orbit coupling or phonons, as the bare bands' conductivity masses, averaged over each edge's carriers at 300 K", "program": "The DFT code and BoltzTraP2 26.3.1"}, "notes": ["The distance to the next band is the least at one k-point, among the states within 0.1 eV of the edge.", "The masses are averaged over magnetic domains.", "The moments are held in their order, which a real crystal may have lost at 300 K. Another order, even of nearly the same energy, can halve or double a heavy mass.", "In reality an actinide's 5f bands are much changed by spin–orbit coupling and by correlation, which are left out, so the figures for any edge that is made of them are only a rough guide.", "The remaining notes are on the crystal's structure and ground state.", "Nearly all the compounds of Cm from which the hull is built are copies of like elements' compounds, so a missing competing phase is likelier than usual.", "r²SCAN can choose the wrong magnetic order, or give one to a crystal that really has none."], "caution": "Some of these results are doubtful; see the notes after them.", "structure": {"origin_choice": 2, "cell": {"a": 10.408}, "sites": [["Cm", "16c", 0, 0, 0], ["Tc", "16d", 0.5, 0.5, 0.5], ["O", "8a", 0.125, 0.125, 0.125], ["O", "48f", 0.4191, 0.125, 0.125]], "relaxed_in": "r²SCAN", "starting_structure": "a guess, made by putting other elements into another crystal's structure, with its cell estimated from like compounds, by learned potentials and a fit to DFT's volumes"}, "values": {"electron_mass_mₑ": 2.9, "electron_density_of_states_mass_mₑ": 4.8, "effective_density_of_conduction_states_at_300_K_per_cm3": 2.7e+20, "distance_to_the_next_conduction_band_of_its_spin_eV": 0.0, "hole_mass_mₑ": 3.8, "hole_density_of_states_mass_mₑ": 3.6, "effective_density_of_valence_states_at_300_K_per_cm3": 1.7e+20, "distance_to_the_next_valence_band_of_its_spin_eV": 0.0}, "ground_state": {"method": "r²SCAN", "program": "dft", "energy_above_hull_meV_per_atom": 0, "magnetic_order": "antiferromagnetic"}, "notes_on_the_results": {"notes": ["Two bands of one spin meet at the conduction bottom, to within 5 meV.", "The gap of these bands, 1.45 eV, is well under HSE06's, 2.77, so their edges may be other states than the real ones, or have other shapes.", "The magnetic cell is twice as large as the crystal's primitive cell. That folds the bands, so the next band can be the same one, brought from another wavevector.", "The remaining notes are on the crystal's structure and ground state.", "In its magnetic order, a distortion shifts atoms by up to 0.03 Å, which is averaged out in the structure that is given.", "Without a U, the gap in r²SCAN of a compound with moments on an open d shell can be several times too narrow."], "on_the_method": {"known_error": "We have no test on magnets or on bands as narrow as its holes', whose masses depend strongly on the functional, and whose real carriers often hop as small polarons."}}, "run_times": {"this_property": ["r²SCAN single point with band energies, 9 runs (44 atoms, 64 k-points, spin-polarised): from 88 s (bands at 1 k-point) to 23 min (bands at 160 k-points) on 16 vCPUs (Intel Xeon), summing to 1.8 h.", "BoltzTraP2, band interpolation and Boltzmann transport (44 atoms, 26 bands, 293 irreducible k-points): 10 s on 4 vCPUs (AMD EPYC).", "Together these used 28 vCPU-hours."]}}